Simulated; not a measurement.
{"subject": "Diffusion of Mo in place of Al, with one Al vacancy, along the Σ3 (112)[1-10] symmetric tilt boundary of Al3Sc (L12)", "series": ["Vacancies, alone or with a guest, diffusing along the Σ3 (112)[1-10] symmetric tilt boundary of Al3Sc (L12), in which the moving element changes", "Diffusion of Mo in place of Al, with one Al vacancy, along grain boundaries of Al3Sc (L12), in which the boundary changes"], "method": "Plane-wave PAW r²SCAN, at a cutoff of 450 eV, with no spin–orbit coupling, zero-point energy, tunnelling or entropy. The periodic cell has 240 sites and one defect, 13.6 Å from its images. Its size is fixed, as are the atoms at its second boundary, 12.8 Å away. The perfect crystal's cell has 108 sites, and meshes that are about as dense. A learned potential proposed the defect's forms and the hops between them, some of several atoms at once, within about 4.5 Å of the boundary. An optimiser of ours then relaxed on r²SCAN's forces the forms that might be lowest, and the forms and saddles of the lowest routes, aiming at 0.03 eV/Å, on 2 k-points and with a Gaussian smearing of 0.25 eV. Those runs had no spin. It passed by those of the host's hops that the potential, corrected by the case's DFT results, put about 0.3 eV or more under their route's top. Hops in which atoms pass from site to site in a ring round the cell, or that take an antisite about half its width from the rest of the defect, were left out. Each relaxed hop was traced from end to end, in steps that move no atom by more than about 1 Å, so a short one may have no points but its ends and its top. No frequencies were calculated. Each energy is a single point on 15 k-points, with a search for lower electronic states, extrapolated from a smearing of 0.15 eV. There the program solves a few k-points and interpolates to the rest, and the search's trials take a coarser mesh. The other methods are such single points on r²SCAN's deciding structures, on 15 k-points, scaled to their own volume of Al3Sc: PBEsol (300 eV, lengths × 0.9961) and RPBE (300 eV, lengths × 1.0128). Lengths, charges and moments are r²SCAN's. A route is a chain of hops that carries Mo on without end, at least partly along the named direction, and its migration barrier is its highest point over that defect's lowest form. A guest and its vacancy or extra atom travel together, within about half the cell's width, so routes on which they part are left out. Of the host's atoms only Al was sent from site to site, so forms and routes with antisites weren't sought, though any that turned up count. They could raise or lower the barrier. Each migration barrier counts from the lowest state in its own cell, so where the boundary binds the mover it can have a higher one than the crystal and still carry more.", "known_errors": "In random cases without a gap, a second search, twice as hard and on another potential, changed the easiest direction's value by 0.03 eV on average (2% of the mean value), and by over 0.1 eV in 4 of 32, and the other direction's by 0.02 eV on average (1% of the mean value), and by over 0.1 eV in 3 of 32. In tests, mostly of metals' grain boundaries, a new search in a cell of about twice the area changed the easiest direction's value by 0.15 eV on average (8% of the mean value), and by over 0.1 eV in 7 of 12, and the other direction's by 0.13 eV on average (6% of the mean value), and by over 0.1 eV in 3 of 11. One ordered boundary or interface at 0 K isn't a real one, which is more disordered and has many routes. ", "lab_check": "Too few measurements could be compared to pass or fail our migration barriers in conducting compounds. The mean error of r²SCAN was 1.56 eV for 3 loosely measured activation energies of guests in films of TiN (205% of their size, with all of ours too high). Such measurements disagree widely, and a film may have open gaps between its grains.", "clean_boundary": {"method": "r²SCAN", "crystal": "L12", "sigma": 3, "disorientation_deg": 60.0, "energy_J_m2": 0.94, "excess_volume_A": 0.29, "roomiest_hole_radius_A": 2.17, "roomiest_hole_radius_in_the_bulk_A": 2.04, "repeat_in_coincidence_cells": 2, "found_by": "A search of 9,263 trials on interatomic potentials, ranked by the learned PET-MAD, varied the grains' slide, the boundary's number of atoms and its repeat, at the crystal's composition. r²SCAN relaxed the lowest candidates, and this is the lowest of those that ended soundly, or the simplest that ties with it. Another form lies within 3% of its energy.", "parted_faces": "That work of separation is to the faces that its cut leaves. "}, "in_the_perfect_crystal": [{"defect": "Mo in place of Al, with one Al vacancy", "searched": {"PET-MAD": {"starts": 30, "forms": 9, "paths": 18}, "r²SCAN": {"forms": 2, "paths": 1}}, "forms": [{"form": "A", "Mo": {"neighbours_A": {"Al": [2.78, 2.78, 2.8, 2.8, 2.8, 2.8, 2.81, 2.81], "Sc": [2.88, 2.88, 2.94, 2.94]}, "next_atom_beyond_those_A": 4.08, "Voronoi_volume_A3": 16.1, "from_the_nearest_Al_site_A": 0.03, "Bader_charge_e": -1.27}, "emptiest_Al_site_before_it_was_emptied": {"neighbours_A": {"Sc": [2.89, 2.89, 2.89, 2.89], "Al": [2.89, 2.89, 2.89, 2.89, 2.89, 2.89, 2.89, 2.89]}, "next_atom_beyond_those_A": 4.09, "Voronoi_volume_A3": 17.1}, "nearest_atom_to_that_site_now_A": 2.86, "Mo_to_that_A": 4.06, "over_the_lowest_form_eV": {"r²SCAN": 0.0}}, {"form": "B", "Mo": {"neighbours_A": {"Al": [2.77, 2.77, 2.79, 2.8, 2.8, 2.8, 2.81], "Sc": [2.9, 2.9, 2.9, 2.9]}, "next_atom_beyond_those_A": 4.06, "Voronoi_volume_A3": 17.3, "from_the_nearest_Al_site_A": 0.02, "Bader_charge_e": -1.2}, "emptiest_Al_site_before_it_was_emptied": {"neighbours_A": {"Sc": [2.89, 2.89, 2.89, 2.89], "Al": [2.89, 2.89, 2.89, 2.89, 2.89, 2.89, 2.89, 2.89]}, "next_atom_beyond_those_A": 4.09, "Voronoi_volume_A3": 17.1}, "nearest_atom_to_that_site_now_A": 2.8, "Mo_to_that_A": 2.89, "over_the_lowest_form_eV": {"r²SCAN": 0.7}}], "main_hops": [{"hop": 1, "between_forms": ["B", "B"], "atoms_that_move_A": [["Mo", 2.89]], "Mo_at_the_top": {"neighbours_A": {"Al": [2.52, 2.52, 2.84, 2.84], "Sc": [2.76, 2.77]}, "next_atom_beyond_those_A": 3.33, "Voronoi_volume_A3": 20.9, "Bader_charge_e": -1.46}, "top_over_its_two_ends_eV": {"r²SCAN": [1.34, 1.34]}, "top_over_the_lowest_form_eV": {"r²SCAN": 2.04}}], "lowest_route_in_any_direction": {"hops_in_a_repeat": 6, "repeat_A": 4.09, "highest_hop": 1, "migration_barrier_eV": {"r²SCAN": 2.04, "PBEsol": 1.96, "RPBE": 1.91}}}], "at_the_boundary": [{"defect": "Mo in place of Al, with one Al vacancy", "searched": {"PET-MAD": {"starts": 292, "forms": 308, "paths": 585}, "r²SCAN": {"forms": 43, "paths": 33, "further_tops_looked_at": 28}}, "forms": [{"form": "A", "Mo": {"height_A": 0.46, "neighbours_A": {"Al": [2.6, 2.6, 2.73, 2.73, 2.74, 2.76, 2.76, 2.84], "Sc": [3.0, 3.0]}, "next_atom_beyond_those_A": 3.83, "Voronoi_volume_A3": 16.7, "from_the_nearest_Al_site_A": 1.37, "Bader_charge_e": -1.94}, "emptiest_Al_site_before_it_was_emptied": {"height_A": 1.86, "neighbours_A": {"Al": [2.76, 2.78, 2.81, 2.84, 2.84, 2.86, 2.93, 2.99], "Sc": [2.91, 2.91, 2.92]}, "next_atom_beyond_those_A": 3.93, "Voronoi_volume_A3": 17.4}, "nearest_atom_to_that_site_now_A": 1.56, "Mo_to_that_A": 3.74, "host_atoms_well_off_their_sites": 1, "over_the_lowest_form_eV": {"r²SCAN": 0.0}}, {"form": "B", "Mo": {"height_A": 1.85, "neighbours_A": {"Al": [2.62, 2.69, 2.69, 2.75, 2.76, 2.81, 2.86], "Sc": [2.87, 2.89, 2.93, 3.27]}, "next_atom_beyond_those_A": 3.89, "Voronoi_volume_A3": 16.4, "from_the_nearest_Al_site_A": 0.21}, "emptiest_Al_site_before_it_was_emptied": {"height_A": 0.42, "neighbours_A": {"Al": [2.72, 2.72, 2.73, 2.76, 2.91, 2.97], "Sc": [2.76, 2.79, 2.88, 2.93]}, "next_atom_beyond_those_A": 3.67, "Voronoi_volume_A3": 17.3}, "nearest_atom_to_that_site_now_A": 2.54, "Mo_to_that_A": 4.07, "over_the_lowest_form_eV": {"r²SCAN": 1.8}}, {"form": "C", "Mo": {"height_A": 1.6, "neighbours_A": {"Al": [2.6, 2.73, 2.75, 2.77, 2.8, 3.12], "Sc": [2.89, 2.94, 2.99]}, "next_atom_beyond_those_A": 3.42, "Voronoi_volume_A3": 19.1, "from_the_nearest_Al_site_A": 0.45, "Bader_charge_e": -1.35}, "emptiest_Al_site_before_it_was_emptied": {"height_A": 0.42, "neighbours_A": {"Al": [2.72, 2.72, 2.73, 2.76, 2.91, 2.97], "Sc": [2.76, 2.79, 2.88, 2.93]}, "next_atom_beyond_those_A": 3.67, "Voronoi_volume_A3": 17.3}, "nearest_atom_to_that_site_now_A": 2.4, "Mo_to_that_A": 2.4, "over_the_lowest_form_eV": {"r²SCAN": 1.95}}, {"form": "D", "Mo": {"height_A": 1.85, "neighbours_A": {"Al": [2.63, 2.68, 2.76, 2.79, 2.81, 2.81, 2.81, 2.82], "Sc": [2.84, 2.87, 2.9]}, "next_atom_beyond_those_A": 3.98, "Voronoi_volume_A3": 16.3, "from_the_nearest_Al_site_A": 0.1, "Bader_charge_e": -1.6}, "emptiest_Al_site_before_it_was_emptied": {"height_A": 2.32, "neighbours_A": {"Al": [2.73, 2.83, 2.84, 2.87, 2.93, 3.08, 3.17, 3.46, 3.5], "Sc": [2.83, 2.93, 3.09, 3.48]}, "next_atom_beyond_those_A": 3.93, "Voronoi_volume_A3": 18.9}, "nearest_atom_to_that_site_now_A": 2.26, "Mo_to_that_A": 2.92, "host_atoms_well_off_their_sites": 1, "over_the_lowest_form_eV": {"r²SCAN": 2.0}}, {"form": "E", "Mo": {"height_A": 1.71, "neighbours_A": {"Al": [2.66, 2.75, 2.76, 2.8, 2.9, 3.0, 3.0], "Sc": [2.75, 3.05, 3.36, 3.47]}, "next_atom_beyond_those_A": 3.85, "Voronoi_volume_A3": 19.0, "from_the_nearest_Al_site_A": 1.39, "moment_muB": 0.01}, "emptiest_Al_site_before_it_was_emptied": {"height_A": 0.42, "neighbours_A": {"Al": [2.72, 2.72, 2.73, 2.76, 2.91, 2.97], "Sc": [2.76, 2.79, 2.88, 2.93]}, "next_atom_beyond_those_A": 3.67, "Voronoi_volume_A3": 17.3}, "nearest_atom_to_that_site_now_A": 1.71, "Mo_to_that_A": 3.5, "host_atoms_well_off_their_sites": 1, "over_the_lowest_form_eV": {"r²SCAN": 2.15}}, {"form": "F", "Mo": {"height_A": 2.34, "neighbours_A": {"Al": [2.7, 2.74, 2.81, 2.9, 2.91, 2.93, 2.95, 3.33], "Sc": [2.79, 2.92, 3.1, 3.45]}, "next_atom_beyond_those_A": 3.98, "Voronoi_volume_A3": 18.4, "from_the_nearest_Al_site_A": 0.09, "Bader_charge_e": -1.06}, "emptiest_Al_site_before_it_was_emptied": {"height_A": 1.91, "neighbours_A": {"Al": [2.67, 2.67, 2.82, 2.82, 2.83, 2.83, 2.92, 2.92], "Sc": [2.84, 2.9, 2.9]}, "next_atom_beyond_those_A": 3.89, "Voronoi_volume_A3": 16.6}, "nearest_atom_to_that_site_now_A": 2.52, "Mo_to_that_A": 2.75, "over_the_lowest_form_eV": {"r²SCAN": 2.33}}, {"form": "G", "Mo": {"height_A": 1.71, "neighbours_A": {"Al": [2.59, 2.62, 2.67, 2.74, 2.82, 3.08], "Sc": [2.86, 2.86, 3.1]}, "next_atom_beyond_those_A": 3.42, "Voronoi_volume_A3": 18.1, "from_the_nearest_Al_site_A": 0.48, "Bader_charge_e": -1.72}, "emptiest_Al_site_before_it_was_emptied": {"height_A": 2.75, "neighbours_A": {"Al": [2.73, 2.82, 2.85, 2.86, 2.87, 2.87, 2.93, 3.03], "Sc": [2.88, 2.89, 2.9, 3.02]}, "next_atom_beyond_those_A": 3.99, "Voronoi_volume_A3": 17.0}, "nearest_atom_to_that_site_now_A": 2.6, "Mo_to_that_A": 2.75, "over_the_lowest_form_eV": {"r²SCAN": 2.36}}], "main_hops": [{"hop": 1, "between_forms": ["E", "B"], "atoms_that_move_A": [["Mo", 1.6], ["Al", 1.47]], "Mo_at_the_top": {"height_A": 1.76, "neighbours_A": {"Al": [2.59, 2.69, 2.73, 2.78, 2.82, 3.14], "Sc": [2.86, 2.94, 3.02]}, "next_atom_beyond_those_A": 3.33, "Voronoi_volume_A3": 18.0}, "top_over_its_two_ends_eV": {"r²SCAN": [0.3, 0.65]}, "top_over_the_lowest_form_eV": {"r²SCAN": 2.45}}, {"hop": 2, "between_forms": ["D", "F"], "atoms_that_move_A": [["Mo", 2.83]], "Mo_at_the_top": {"height_A": 2.07, "neighbours_A": {"Al": [2.5, 2.78, 2.79, 2.87, 2.92, 3.05, 3.08], "Sc": [2.85, 3.25]}, "next_atom_beyond_those_A": 3.67, "Voronoi_volume_A3": 21.1, "Bader_charge_e": -0.99, "moment_muB": 0.66}, "top_over_its_two_ends_eV": {"r²SCAN": [0.65, 0.32]}, "top_over_the_lowest_form_eV": {"r²SCAN": 2.65}}, {"hop": 3, "between_forms": ["G", "one that isn't listed"], "atoms_that_move_A": [["Al", 2.55]], "Al_at_the_top": {"height_A": 1.33, "neighbours_A": {"Al": [2.51, 2.54], "Mo": [2.74], "Sc": [2.79, 2.81]}, "next_atom_beyond_those_A": 3.18, "Voronoi_volume_A3": 21.1}, "top_over_the_lowest_form_eV": {"r²SCAN": 2.74}}, {"hop": 4, "between_forms": ["G", "C"], "atoms_that_move_A": [["Al", 2.69]], "Al_at_the_top": {"height_A": 1.32, "neighbours_A": {"Mo": [2.52], "Al": [2.56, 2.88], "Sc": [2.77, 2.8, 3.15]}, "next_atom_beyond_those_A": 3.26, "Voronoi_volume_A3": 21.2}, "top_over_its_two_ends_eV": {"r²SCAN": [0.4, 0.82]}, "top_over_the_lowest_form_eV": {"r²SCAN": 2.77}}], "lowest_route_along_[1-10]": {"hops_in_a_repeat": 24, "repeat_A": {"[1-10]": 11.56, "[11-1]": 0.0}, "highest_hop": 4, "migration_barrier_eV": {"r²SCAN": 2.77, "PBEsol": 2.44, "RPBE": 2.35}}, "lowest_route_along_[11-1]": {"hops_in_a_repeat": 16, "repeat_A": {"[1-10]": 0.0, "[11-1]": 7.08}, "highest_hop": 2, "migration_barrier_eV": {"r²SCAN": 2.65, "PBEsol": 2.43, "RPBE": 2.34}}}], "result": {"in the perfect crystal": {"migration_barrier_eV": {"r²SCAN": 2.04, "PBEsol": 1.96, "RPBE": 1.91}}, "along [1-10]": {"migration_barrier_eV": {"r²SCAN": 2.77, "PBEsol": 2.44, "RPBE": 2.35}}, "along [11-1]": {"migration_barrier_eV": {"r²SCAN": 2.65, "PBEsol": 2.43, "RPBE": 2.34}}, "segregation_energy_eV_negative_if_bound": {"r²SCAN": -1.43, "PBEsol": -1.18, "RPBE": -1.06}, "easiest_top_over_the_lowest_state_in_the_perfect_crystal_eV": {"r²SCAN": 1.21, "PBEsol": 1.25, "RPBE": 1.28}, "easiest_direction_less_the_perfect_crystal_eV": {"r²SCAN": 0.61, "PBEsol": 0.47, "RPBE": 0.43}, "agreement": "The methods agree on the sign. In r²SCAN, PBEsol and RPBE the migration barrier is higher along the boundary. They span 0.18 eV, or 30% of the largest.", "with_the_segregation_energy_counted": {"about": "That difference plus the segregation energy is the change in the activation energy of the flux that this defect carries, while it's dilute and in equilibrium with the perfect crystal. A strongly bound one soon fills its sites, and then gains less. Another defect may carry more.", "easiest_direction_less_the_perfect_crystal_eV": {"r²SCAN": -0.82, "PBEsol": -0.71, "RPBE": -0.63}, "agreement": "The methods agree on the sign. In r²SCAN, PBEsol and RPBE that flux has a lower activation energy along the boundary. They span 0.19 eV, or 23% of the largest."}, "log10_rates": {"about": "The common logarithm of (kT/h) exp(−E/kT), per second, with that migration barrier as E. The prefactor is assumed, and entropies and correlation are left out, so it may be off by a few powers of ten. It's for a defect that is already there.", "at_100_C": {"easiest direction": {"r²SCAN": -22.9, "PBEsol": -19.9, "RPBE": -18.7, "spread": 4.2}, "perfect crystal": {"r²SCAN": -14.7, "PBEsol": -13.6, "RPBE": -12.9, "spread": 1.8}}, "at_400_C": {"easiest direction": {"r²SCAN": -6.7, "PBEsol": -5.0, "RPBE": -4.4, "spread": 2.3}, "perfect crystal": {"r²SCAN": -2.1, "PBEsol": -1.5, "RPBE": -1.2, "spread": 0.9}}}}, "structures": {"of": "Mo in place of Al, with one Al vacancy, at the boundary, relaxed in r²SCAN", "cell_A": [[11.5587, 7.0782, 0.0], [-11.5587, 7.0782, 0.0], [0.0, 0.0, 25.6101]], "boundary_at_z_A": 12.81, "symbols": "Sc Sc Sc Sc Sc Sc Sc Sc Sc Sc Al Al Al Al Al Al Al Al Al Al Al Al Al Al Al Al Al Al Al Al Al Al Al Al Al Al Al Al Al Al Sc Sc Sc Sc Sc Sc Sc Sc Sc Sc Sc Sc Sc Sc Sc Sc Sc Sc Sc Sc Sc Sc Sc Sc Sc Sc Sc Sc Sc Sc Sc Sc Sc Sc Sc Sc Sc Sc Sc Sc Sc Sc Sc Sc Sc Sc Sc Sc Sc Sc Al Al Al Al Al Al Al Al Al Al Al Al Al Al Al Al Al Al Al Al Al Al Al Al Al Al Al Al Al Al Al Al Al Al Al Al Al Al Al Al Al Al Al Al Al Al Al Al Al Al Al Al Al Al Al Al Al Al Al Al Al Al Al Al Al Al Al Al Al Al Al Al Al Al Al Al Al Al Al Al Al Al Al Al Al Al Al Al Al Al Al Al Al Al Al Al Al Al Al Al Al Al Al Al Al Al Al Al Al Al Al Al Al Al Al Al Al Al Al Al Al Al Al Al Al Al Al Al Al Al Al Al Al Al Al Al Al Al Al Al Al Al Al Al Al Al Al Al Mo", "lowest_form_A": [[0.0, 2.24, 0.12], [2.96, 2.21, 0.86], [8.6, 2.21, 0.86], [2.88, 4.8, 23.65], [8.68, 4.8, 23.65], [0.0, 9.32, 0.12], [2.96, 9.29, 0.86], [8.6, 9.29, 0.86], [2.88, 11.88, 23.65], [8.68, 11.88, 23.65], [4.39, 4.61, 0.35], [7.17, 4.61, 0.35], [1.48, 4.7, 0.42], [10.07, 4.7, 0.42], [5.78, 2.12, 0.87], [1.39, 7.02, 1.83], [10.17, 7.02, 1.83], [7.18, 6.94, 1.86], [4.37, 6.94, 1.86], [5.78, 4.84, 23.7], [0.0, 4.73, 23.75], [10.0, 0.05, 24.72], [7.21, 0.09, 24.72], [4.35, 0.09, 24.72], [1.56, 0.05, 24.72], [4.39, 11.69, 0.35], [7.17, 11.69, 0.35], [1.48, 11.78, 0.42], [10.07, 11.78, 0.42], [5.78, 9.2, 0.87], [1.39, 14.1, 1.83], [10.17, 14.1, 1.83], [7.18, 14.02, 1.86], [4.37, 14.02, 1.86], [5.78, 11.91, 23.7], [0.0, 11.81, 23.75], [10.0, 7.13, 24.72], [7.21, 7.17, 24.72], [4.35, 7.17, 24.72], [1.56, 7.13, 24.72], [5.78, 4.56, 2.78], [-0.0, 4.62, 2.78], [8.68, 6.97, 4.35], [2.88, 6.97, 4.35], [-0.0, 2.26, 5.98], [5.78, 2.24, 5.98], [2.88, 4.62, 7.72], [8.68, 4.62, 7.72], [5.78, 6.96, 9.3], [-0.01, 6.99, 9.4], [8.67, 2.32, 10.87], [2.89, 2.32, 10.87], [0.04, 4.81, 12.93], [8.44, 4.91, 13.71], [3.12, 4.91, 13.71], [5.78, 2.52, 15.61], [0.03, 2.46, 15.6], [2.89, 0.1, 17.18], [8.67, 0.1, 17.17], [0.0, 4.81, 18.78], [5.78, 4.82, 18.86], [8.67, 2.46, 20.58], [2.89, 2.46, 20.58], [5.78, 0.12, 22.15], [-0.0, 0.09, 22.21], [5.78, 11.64, 2.78], [0.0, 11.7, 2.78], [8.67, 14.05, 4.36], [2.89, 14.05, 4.36], [0.01, 9.34, 5.98], [5.78, 9.33, 5.99], [2.9, 11.7, 7.77], [8.67, 11.7, 7.76], [5.78, 14.06, 9.37], [0.02, 14.07, 9.4], [8.65, 9.3, 10.89], [2.92, 9.3, 10.89], [-0.03, 11.89, 12.93], [8.57, 11.88, 13.63], [2.99, 11.88, 13.63], [5.78, 9.56, 15.61], [-0.02, 9.54, 15.6], [2.9, 7.18, 17.12], [8.65, 7.18, 17.12], [0.0, 11.89, 18.77], [5.78, 11.9, 18.8], [8.66, 9.54, 20.57], [2.89, 9.54, 20.57], [5.78, 7.2, 22.14], [0.0, 7.17, 22.21], [8.66, 4.58, 2.74], [2.9, 4.58, 2.74], [1.42, 2.22, 3.41], [10.14, 2.22, 3.4], [7.22, 2.2, 3.46], [4.34, 2.2, 3.46], [0.0, 6.99, 4.35], [5.78, 6.97, 4.35], [1.44, 4.62, 5.21], [10.12, 4.63, 5.21], [7.23, 4.62, 5.21], [4.33, 4.62, 5.21], [8.68, 2.26, 5.98], [2.88, 2.26, 5.98], [4.33, 6.97, 6.83], [7.23, 6.97, 6.83], [10.13, 6.98, 6.86], [1.43, 6.98, 6.86], [-0.01, 4.62, 7.75], [5.78, 4.6, 7.68], [7.23, 2.24, 8.46], [4.33, 2.24, 8.46], [10.14, 2.25, 8.49], [1.43, 2.25, 8.49], [8.68, 6.97, 9.34], [2.88, 6.97, 9.34], [1.44, 4.69, 10.3], [10.13, 4.69, 10.3], [7.26, 4.67, 10.2], [4.3, 4.67, 10.2], [5.78, 2.31, 10.9], [0.0, 2.34, 10.97], [1.56, 7.01, 11.92], [4.35, 6.91, 11.84], [7.21, 6.91, 11.84], [10.01, 7.0, 11.92], [7.19, 2.43, 13.21], [4.37, 2.43, 13.21], [10.05, 2.38, 13.25], [1.52, 2.39, 13.25], [10.16, 0.03, 14.63], [1.4, 0.03, 14.63], [4.38, 0.11, 14.68], [7.18, 0.11, 14.68], [2.92, 2.51, 15.58], [8.64, 2.51, 15.58], [10.11, 4.87, 16.19], [1.45, 4.87, 16.2], [4.34, 4.85, 16.37], [7.22, 4.85, 16.37], [0.0, 0.08, 17.16], [5.78, 0.1, 17.17], [10.11, 2.45, 18.04], [1.45, 2.45, 18.04], [4.34, 2.46, 18.06], [7.22, 2.46, 18.06], [2.88, 4.82, 18.8], [8.68, 4.82, 18.8], [7.23, 0.11, 19.68], [4.33, 0.11, 19.68], [1.44, 0.1, 19.68], [10.12, 0.1, 19.68], [-0.0, 2.45, 20.56], [5.78, 2.48, 20.58], [4.32, 4.86, 21.29], [7.24, 4.86, 21.29], [1.43, 4.83, 21.28], [10.13, 4.83, 21.28], [2.9, 0.12, 22.19], [8.66, 0.12, 22.19], [10.07, 2.38, 23.18], [1.49, 2.38, 23.18], [4.36, 2.41, 23.3], [7.2, 2.42, 23.3], [8.66, 11.65, 2.74], [2.9, 11.66, 2.74], [1.42, 9.3, 3.41], [10.14, 9.3, 3.41], [7.22, 9.28, 3.47], [4.34, 9.28, 3.47], [0.0, 14.07, 4.35], [5.78, 14.04, 4.35], [1.45, 11.7, 5.22], [10.11, 11.7, 5.22], [7.23, 11.7, 5.23], [4.34, 11.7, 5.23], [8.68, 9.34, 5.99], [2.89, 9.34, 5.99], [4.33, 14.04, 6.87], [7.23, 14.04, 6.87], [10.12, 14.05, 6.87], [1.45, 14.05, 6.88], [0.01, 11.7, 7.75], [5.78, 11.69, 7.77], [7.22, 9.32, 8.48], [4.34, 9.32, 8.48], [10.12, 9.33, 8.5], [1.45, 9.33, 8.5], [8.65, 14.05, 9.4], [2.91, 14.05, 9.4], [1.52, 11.76, 10.4], [10.04, 11.76, 10.4], [7.2, 11.74, 10.48], [4.37, 11.74, 10.48], [5.78, 9.33, 10.94], [0.0, 9.42, 10.97], [1.56, 14.1, 11.92], [4.33, 14.08, 11.94], [7.23, 14.08, 11.94], [10.01, 14.1, 11.92], [7.21, 9.25, 13.29], [4.35, 9.26, 13.28], [10.11, 9.43, 13.24], [1.46, 9.43, 13.24], [5.78, 11.97, 13.69], [10.23, 7.12, 14.64], [1.33, 7.13, 14.64], [5.78, 6.61, 14.39], [2.89, 9.59, 15.57], [8.67, 9.59, 15.57], [10.14, 11.92, 16.2], [1.43, 11.93, 16.2], [4.33, 11.94, 16.28], [7.23, 11.94, 16.28], [-0.0, 7.16, 17.16], [5.78, 7.16, 17.18], [10.12, 9.52, 18.03], [1.44, 9.52, 18.03], [4.32, 9.53, 18.02], [7.24, 9.53, 18.02], [2.88, 11.9, 18.79], [8.68, 11.89, 18.79], [7.24, 7.2, 19.66], [4.32, 7.2, 19.66], [1.45, 7.18, 19.67], [10.11, 7.18, 19.67], [0.0, 9.53, 20.56], [5.78, 9.56, 20.55], [4.33, 11.93, 21.28], [7.23, 11.93, 21.28], [1.43, 11.91, 21.28], [10.13, 11.91, 21.28], [2.9, 7.2, 22.19], [8.66, 7.2, 22.19], [10.06, 9.46, 23.18], [1.49, 9.46, 23.18], [4.36, 9.49, 23.28], [7.2, 9.49, 23.28], [5.78, 4.64, 12.34]], "top_of_the_easiest_route_A": [[0.0, 2.24, 0.12], [2.96, 2.21, 0.86], [8.6, 2.21, 0.86], [2.88, 4.8, 23.65], [8.68, 4.8, 23.65], [0.0, 9.32, 0.12], [2.96, 9.29, 0.86], [8.6, 9.29, 0.86], [2.88, 11.88, 23.65], [8.68, 11.88, 23.65], [4.39, 4.61, 0.35], [7.17, 4.61, 0.35], [1.48, 4.7, 0.42], [10.07, 4.7, 0.42], [5.78, 2.12, 0.87], [1.39, 7.02, 1.83], [10.17, 7.02, 1.83], [7.18, 6.94, 1.86], [4.37, 6.94, 1.86], [5.78, 4.84, 23.7], [0.0, 4.73, 23.75], [10.0, 0.05, 24.72], [7.21, 0.09, 24.72], [4.35, 0.09, 24.72], [1.56, 0.05, 24.72], [4.39, 11.69, 0.35], [7.17, 11.69, 0.35], [1.48, 11.78, 0.42], [10.07, 11.78, 0.42], [5.78, 9.2, 0.87], [1.39, 14.1, 1.83], [10.17, 14.1, 1.83], [7.18, 14.02, 1.86], [4.37, 14.02, 1.86], [5.78, 11.91, 23.7], [0.0, 11.81, 23.75], [10.0, 7.13, 24.72], [7.21, 7.17, 24.72], [4.35, 7.17, 24.72], [1.56, 7.13, 24.72], [5.78, 4.57, 2.79], [-0.0, 4.62, 2.78], [8.67, 6.97, 4.37], [2.89, 6.97, 4.37], [-0.0, 2.26, 5.98], [5.78, 2.24, 5.97], [2.88, 4.63, 7.78], [8.67, 4.6, 7.76], [5.75, 6.91, 9.38], [-0.04, 7.01, 9.4], [8.63, 2.37, 10.83], [2.89, 2.32, 10.83], [0.01, 4.82, 12.93], [8.61, 4.83, 13.69], [2.98, 4.84, 13.62], [5.78, 2.5, 15.57], [0.0, 2.45, 15.57], [2.89, 0.11, 17.14], [8.68, 0.11, 17.14], [0.0, 4.81, 18.77], [5.78, 4.83, 18.79], [8.67, 2.46, 20.56], [2.89, 2.46, 20.56], [5.78, 0.13, 22.14], [0.0, 0.09, 22.2], [5.78, 11.64, 2.78], [0.0, 11.7, 2.78], [8.67, 14.06, 4.37], [2.89, 14.06, 4.37], [-0.0, 9.34, 5.97], [5.78, 9.32, 6.01], [2.9, 11.7, 7.76], [8.66, 11.7, 7.77], [5.78, 14.11, 9.43], [0.02, 14.09, 9.39], [8.66, 9.31, 10.84], [2.87, 9.39, 10.84], [-0.02, 11.89, 12.89], [8.6, 11.93, 13.65], [2.94, 11.93, 13.66], [5.79, 9.57, 15.57], [0.0, 9.53, 15.58], [2.89, 7.17, 17.14], [8.68, 7.18, 17.14], [0.0, 11.89, 18.77], [5.78, 11.91, 18.8], [8.67, 9.54, 20.56], [2.9, 9.54, 20.56], [5.78, 7.2, 22.13], [0.0, 7.17, 22.2], [8.66, 4.58, 2.75], [2.9, 4.58, 2.75], [1.42, 2.22, 3.41], [10.14, 2.22, 3.4], [7.22, 2.2, 3.47], [4.34, 2.2, 3.47], [-0.0, 6.99, 4.35], [5.78, 6.96, 4.37], [1.44, 4.63, 5.23], [10.11, 4.62, 5.22], [7.22, 4.61, 5.24], [4.34, 4.61, 5.25], [8.67, 2.26, 6.0], [2.89, 2.27, 6.0], [4.34, 6.94, 6.88], [7.22, 6.93, 6.9], [10.12, 6.97, 6.87], [1.43, 6.98, 6.87], [-0.02, 4.63, 7.74], [5.79, 4.54, 7.89], [7.19, 2.25, 8.5], [4.39, 2.26, 8.54], [10.12, 2.26, 8.47], [1.44, 2.26, 8.47], [8.66, 6.92, 9.38], [2.85, 7.03, 9.34], [1.35, 4.68, 10.29], [10.13, 4.72, 10.3], [3.99, 4.92, 10.6], [-0.02, 2.34, 10.95], [1.56, 7.02, 11.87], [4.35, 7.12, 11.96], [7.21, 6.85, 11.86], [9.99, 7.0, 11.91], [7.13, 2.44, 13.09], [4.49, 2.43, 13.02], [10.07, 2.37, 13.22], [1.49, 2.36, 13.21], [5.8, 4.9, 13.38], [10.18, 0.04, 14.62], [1.39, 0.04, 14.62], [4.37, 0.14, 14.64], [7.19, 0.13, 14.65], [2.92, 2.5, 15.51], [8.65, 2.49, 15.53], [10.14, 4.84, 16.22], [1.43, 4.84, 16.19], [4.33, 4.85, 16.26], [7.23, 4.85, 16.26], [0.0, 0.08, 17.15], [5.78, 0.11, 17.15], [10.12, 2.45, 18.02], [1.45, 2.45, 18.01], [4.34, 2.46, 18.02], [7.22, 2.46, 18.02], [2.89, 4.82, 18.78], [8.68, 4.81, 18.78], [7.23, 0.12, 19.66], [4.33, 0.12, 19.66], [1.44, 0.1, 19.66], [10.12, 0.1, 19.66], [0.0, 2.46, 20.54], [5.78, 2.48, 20.54], [4.33, 4.85, 21.27], [7.23, 4.85, 21.27], [1.43, 4.83, 21.28], [10.13, 4.83, 21.28], [2.9, 0.12, 22.18], [8.66, 0.12, 22.18], [10.06, 2.38, 23.17], [1.49, 2.38, 23.17], [4.36, 2.41, 23.28], [7.2, 2.42, 23.28], [8.66, 11.66, 2.75], [2.9, 11.66, 2.75], [1.43, 9.3, 3.41], [10.13, 9.3, 3.41], [7.22, 9.28, 3.48], [4.34, 9.28, 3.48], [-0.0, 14.06, 4.35], [5.78, 14.04, 4.36], [1.45, 11.71, 5.22], [10.1, 11.7, 5.22], [7.22, 11.7, 5.24], [4.34, 11.7, 5.24], [8.67, 9.34, 6.0], [2.88, 9.34, 5.99], [4.34, 14.06, 6.9], [7.21, 14.05, 6.9], [10.11, 14.05, 6.87], [1.44, 14.06, 6.87], [0.01, 11.72, 7.73], [5.78, 11.7, 7.79], [7.21, 9.3, 8.48], [4.33, 9.31, 8.48], [10.11, 9.32, 8.48], [1.42, 9.36, 8.47], [8.63, 14.06, 9.4], [2.91, 14.06, 9.39], [1.49, 11.8, 10.35], [10.02, 11.78, 10.4], [7.19, 11.74, 10.5], [4.37, 11.75, 10.47], [5.78, 9.33, 10.88], [-0.01, 9.44, 10.94], [1.56, 14.11, 11.91], [4.36, 14.04, 11.94], [7.19, 14.06, 11.94], [9.98, 14.12, 11.92], [7.17, 9.5, 13.15], [4.38, 9.57, 13.16], [10.07, 9.43, 13.21], [1.48, 9.44, 13.21], [5.78, 12.03, 13.65], [10.18, 7.11, 14.62], [1.4, 7.11, 14.6], [4.39, 7.19, 14.64], [7.19, 7.18, 14.63], [2.9, 9.57, 15.54], [8.66, 9.57, 15.54], [10.14, 11.92, 16.2], [1.43, 11.92, 16.21], [4.34, 11.94, 16.26], [7.23, 11.94, 16.27], [0.0, 7.16, 17.14], [5.79, 7.18, 17.14], [10.12, 9.53, 18.02], [1.45, 9.52, 18.02], [4.34, 9.54, 18.02], [7.23, 9.54, 18.02], [2.88, 11.9, 18.78], [8.68, 11.9, 18.78], [7.24, 7.2, 19.66], [4.33, 7.19, 19.65], [1.44, 7.18, 19.66], [10.12, 7.18, 19.66], [0.0, 9.53, 20.54], [5.78, 9.56, 20.55], [4.33, 11.93, 21.27], [7.23, 11.93, 21.27], [1.44, 11.91, 21.28], [10.13, 11.91, 21.28], [2.9, 7.2, 22.18], [8.66, 7.2, 22.18], [10.06, 9.46, 23.17], [1.5, 9.46, 23.18], [4.36, 9.49, 23.28], [7.2, 9.49, 23.28], [5.96, 3.38, 10.74]]}, "run_times": ["search for forms and paths on the learned potential PET-MAD (239 atoms): 8,145 s on 16 vCPUs (AMD EPYC).", "r²SCAN relaxations of forms, paths and saddles in the DFT code, 23 runs (239 atoms): 11 to 120 s each on one H100.", "force constants on the learned potential PET-MAD, from which DFT's optimiser starts, 19 runs (239 atoms): 93 to 615 s each on 8 vCPUs (AMD EPYC, Intel Xeon).", "search for forms and paths on the learned potential PET-MAD, 15 runs (107 to 239 atoms): 2 to 871 s each on 8 vCPUs (AMD EPYC, Intel Xeon).", "r²SCAN single point, with a search for lower electronic states, in the DFT code, 12 runs (239 to 240 atoms): 54 to 95 s each on one H100.", "PBEsol stresses of the perfect crystal, for its lattice, in the DFT code (4 atoms): 5 s on 16 vCPUs (AMD EPYC).", "PBEsol single point, with a search for lower electronic states, in the DFT code, 4 runs (239 atoms): 25 to 37 s each on one H100.", "RPBE stresses of the perfect crystal, for its lattice, in the DFT code (4 atoms): 5 s on 16 vCPUs (AMD EPYC).", "RPBE single point, with a search for lower electronic states, in the DFT code, 4 runs (239 atoms): 27 to 37 s each on one H100.", "PBEsol single point, with a search for lower electronic states, in the DFT code (240 atoms): 476 s on 16 vCPUs (AMD EPYC).", "RPBE single point, with a search for lower electronic states, in the DFT code (240 atoms): 555 s on 16 vCPUs (AMD EPYC).", "r²SCAN relaxations of forms, paths and saddles in the DFT code, 3 runs (107 atoms): 210 to 456 s each on 8 vCPUs (AMD EPYC 9755).", "r²SCAN single point, with a search for lower electronic states, in the DFT code, 4 runs (107 to 108 atoms): 334 to 835 s each on 8 vCPUs (AMD EPYC 9755, Intel Xeon).", "PBEsol single point, with a search for lower electronic states, in the DFT code, 3 runs (107 to 108 atoms): 85 to 218 s each on 8 vCPUs (AMD EPYC, AMD EPYC 9755, Intel Xeon).", "RPBE single point, with a search for lower electronic states, in the DFT code, 3 runs (107 to 108 atoms): 95 to 168 s each on 8 vCPUs (AMD EPYC, AMD EPYC 9755)."]}